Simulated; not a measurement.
{"formula": "ZnSb2", "space_group": "P2_1/c", "property": "effective masses", "method": {"name": "r²SCAN+rVV10 without spin–orbit coupling or phonons, as the bare bands' conductivity masses, averaged over each edge's carriers at 300 K", "program": "The DFT code and BoltzTraP2 26.3.1", "known_error": "In our tests against HSE06 with spin–orbit coupling, r²SCAN's mean masses were 8% off for the electrons of 12 semiconductors and 13% off for the holes of nine, which were mostly too light."}, "notes": ["A carrier's mass is the harmonic mean over directions.", "The distance to the next band is the least at one k-point, among the states within 0.1 eV of the edge.", "Spin–orbit coupling on its heavy atoms can change the masses markedly.", "Coordinates of k are in the reciprocal axes of the conventional cell.", "The remaining notes are on the crystal's structure and ground state.", "Without spin–orbit coupling, a narrow gap in r²SCAN+rVV10 of a compound of Sb, Te, Hg or Tl can be too wide as well as too narrow."], "caution": "Some of these results are doubtful; see the notes after them.", "values": {"electron_mass_mₑ": 0.2, "electron_masses_by_direction_mₑ": {"at 9° from c": 0.12, "at 9° from the normal to the bc plane": 0.28, "along b": 0.36}, "electron_density_of_states_mass_mₑ": 0.23, "effective_density_of_conduction_states_at_300_K_per_cm3": 2.7e+18, "conduction_bottom_at": "Γ", "distance_to_the_next_conduction_band_eV": 0.0, "hole_mass_mₑ": 0.24, "hole_masses_by_direction_mₑ": {"along c": 0.1, "normal to the bc plane": 0.48, "along b": 3.5}, "hole_density_of_states_mass_mₑ": 0.8, "effective_density_of_valence_states_at_300_K_per_cm3": 1.8e+19, "valence_top_at": "near k = (0, 0.33, 0)", "distance_to_the_next_valence_band_eV": 0.0}, "structure": {"cell": {"a": 10.102, "b": 8.443, "c": 8.788, "beta": 102.55}, "sites": [["Zn", "4e", 0.0888, 0.2488, 0.397], ["Zn", "4e", 0.3857, 0.5993, 0.7217], ["Sb", "4e", 0.0509, 0.7461, 0.3879], ["Sb", "4e", 0.241, 0.5065, 0.9247], ["Sb", "4e", 0.2441, 0.5024, 0.4458], ["Sb", "4e", 0.398, 0.5849, 0.2235]], "relaxed_in": "r²SCAN+rVV10", "starting_structure": "a guess, made by putting other elements into another crystal's structure, and relaxing or resizing it with learned potentials"}, "ground_state": {"method": "r²SCAN+rVV10", "program": "dft", "energy_above_hull_meV_per_atom": 0, "magnetic_order": "none"}, "notes_on_the_results": {"notes": ["With spin–orbit coupling the valence top is at Γ, so the holes' masses may differ from these."]}, "run_times": {"this_property": ["r²SCAN+rVV10 single point with band energies, 7 runs (24 atoms, 36 k-points): from 12 s (bands at 1 k-point) to 1.7 min (bands at 320 k-points) on 16 vCPUs (AMD EPYC), summing to 7.1 min.", "BoltzTraP2, band interpolation and Boltzmann transport (24 atoms, 7 bands, 681 irreducible k-points): 15 s on 4 vCPUs (AMD EPYC).", "Together these used 1.9 vCPU-hours."]}}